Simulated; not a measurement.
{"formula": "HfTi3Mn8", "space_group": "P3m1", "property": "plasma frequency and Fermi velocity", "method": {"name": "r²SCAN", "program": "The DFT code and BoltzTraP2 26.3.1", "known_error": "In our tests on 28 metals, its plasma frequencies missed the measured ones by 13% in the median and were mostly too high, most of all in the magnets Fe and FeSn, at 1.7 and 2.6 times the measured."}, "notes": ["BoltzTraP2 interpolated the bands from 1197 irreducible k-points. The sums over the Fermi surface are at 300 K, without spin–orbit coupling, averaged over magnetic domains. The plasma frequency is Drude's, unscreened. All electrons are taken to have one mean free path λ, which isn't calculated. Correlations that make electrons heavier are left out.", "These are the figures of the magnetic order that is given, and can change much with that order.", "The remaining notes are on the crystal's structure and ground state.", "r²SCAN can give a metal moments that are too large, or that the real one lacks, and can choose the wrong order."], "caution": "The crystal's structure or ground state is in some doubt; see the notes after the results.", "structure": {"cell": {"a": 5.033, "c": 8.006}, "sites": [["Hf", "1a", 0, 0, 0], ["Ti", "1a", 0, 0, 0.3674], ["Ti", "1b", "1/3", "2/3", 0.5013], ["Ti", "1b", "1/3", "2/3", 0.8566], ["Mn", "1c", "2/3", "1/3", 0.4321], ["Mn", "1c", "2/3", "1/3", 0.9306], ["Mn", "3d", 0.4944, 0.5056, 0.1854], ["Mn", "3d", 0.8383, 0.1617, 0.6783]], "relaxed_in": "r²SCAN", "starting_structure": "a guess, made by putting other elements into another crystal's structure, and relaxing or resizing it with learned potentials"}, "values": {"plasma_frequency_eV": 1.85, "rms_fermi_velocity_1e5_m_per_s": 1.88, "resistivity_times_mean_free_path_1e-16_ohm_m2": 29.3, "lowest_plasma_frequency_eV": 1.49, "highest_plasma_frequency_eV": 2.42, "resistivity_times_mean_free_path_along_best_axis_1e-16_ohm_m2": 18.2, "resistivity_times_mean_free_path_along_worst_axis_1e-16_ohm_m2": 42.3}, "ground_state": {"method": "r²SCAN", "program": "dft", "energy_above_hull_meV_per_atom": 0, "magnetic_order": "antiferromagnetic"}, "notes_on_the_results": {"notes": ["The plasma frequency is 1.49 eV in the ab plane and 2.42 along c, with a root mean square of 1.85. On their own k-mesh, these sums have 0.54 states per eV and atom at the Fermi level.", "The resistivity times λ is 42.3 × 10⁻¹⁶ Ω m² in the ab plane and 18.2 along c, with a harmonic mean of 29.3.", "The remaining notes are on the crystal's structure and ground state.", "A non-collinear magnetic order, of which none was calculated, is likely to be lower.", "In its magnetic order, a distortion strains the crystal by up to 1.5% and shifts atoms by up to 0.10 Å, which is averaged out in the structure that is given."]}, "run_times": {"this_property": ["r²SCAN single point with band energies, 15 runs (24 atoms, 240 k-points, spin-polarised): from 3.0 min (bands at 70 k-points) to 4.8 min (bands at 240 k-points) on 16 vCPUs (AMD EPYC), summing to 61 min.", "BoltzTraP2, band interpolation and Boltzmann transport, 4 runs (24 atoms, 26 bands): from 6 s (70 irreducible k-points) to 15 s (1,197 irreducible k-points) on 4 vCPUs (AMD EPYC), summing to 36 s.", "Together these used 16 vCPU-hours."]}}